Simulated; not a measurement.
{"formula": "Th2ScAl3", "space_group": "P6_3/mmc", "property": "Bader charges", "method": {"name": "r²SCAN, with Bader's analysis of the density", "program": "our DFT code", "known_error": "In our tests on over 100 crystals, our DFT code's and VASP's mean charges of an element differed by 0.01 e in the median, and by about 0.3 e at most, in perchlorates, where our DFT code's match a calculation with all the electrons."}, "notes": ["A Bader charge is not an oxidation state: in a salt it's usually smaller, and in an alloy it also counts how the atoms share the space.", "Our own script averages the atoms' charges, and gives any maximum of the density on a bond between two like atoms of a non-metal or metalloid to those atoms.", "Electrons between the atoms, as in an electride, count as an atom's unless the density has a maximum there.", "The values leave out spin–orbit coupling."], "structure": {"cell": {"a": 5.846, "c": 9.362}, "sites": [["Th", "4f", "1/3", "2/3", 0.0547], ["Sc", "2a", 0, 0, 0], ["Al", "6h", 0.8269, 0.6538, 0.25]], "relaxed_in": "r²SCAN", "starting_structure": "a guess, made by putting other elements into another crystal's structure, and relaxing or resizing it with learned potentials"}, "values": {"mean_charges_e": {"Th": 0.78, "Sc": 1.23, "Al": -0.93}, "mean_basin_volumes_Å3": {"Th": 27.9, "Sc": 12.7, "Al": 23.3}}, "ground_state": {"method": "r²SCAN", "program": "our DFT code", "energy_above_hull_meV_per_atom": 0, "magnetic_order": "none"}, "run_times": {"this_property": ["Our DFT code, r²SCAN single point with Bader charges (12 atoms, 486 k-points): 40 s on 4 vCPUs (Intel Xeon)."]}}